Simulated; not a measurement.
{"material": "P2₁2₁2₁ GeF₂(100) on I-42m Cu₂ZnGeS₄(001)", "family": "junctions of semiconductors and insulators", "design": {"substrate": "Cu2ZnGeS4", "film": "GeF2", "fit": 1}, "method": "One abrupt interface between two stoichiometric slabs in vacuum, at 0 K, with the film strained to the substrate. Indices are on the axes of each space group's standard setting. Each crystal was relaxed beforehand in r²SCAN+rVV10 in VASP. The learned potential PET-MAD ranked its faces and endings, and with D3 chose the arrangement, and but for magnetic metals and some other magnets set the film's thinning and inner displacements and each slab's far face, which DFT holds as they are. r²SCAN+rVV10 in our DFT code (PAW, 480 eV, dipole correction) relaxed up to 6 Å on each side of the interface, and the same atoms of each slab alone, for up to three pairs of endings. The values are those of the pair with the highest work of separation less the cost of its two cuts, which is the potential's less what the bare slabs gain in DFT. Band edges are those of the unstrained bulk crystals in HSE06, plus any spin–orbit shift from r²SCAN in VASP, lined up by the atoms' potentials in each slab's middle, and followed to the interface along any field there.", "check_against_measurements": {"summary": "The valence offsets were compared with published measurements on 103 pairs, whatever face was measured, and the conduction offsets on 40, many of them derived from measured gaps. They were 0.91 and 0.93 eV off (root mean square). Half of the valence offsets were within 0.38 eV, but 19 missed by over 1 eV, and the worst by 3.9 eV. Sorted afterwards, those with a face that is said to be made neutral by a partly filled plane, or with a warning of a field, did no better than predicting no change, and those with a gap of over 6 eV were about 1.2 eV off. The work and the dipole are unchecked. About a fifth of the library was added after this comparison: most of its magnets, ordered alloys and semimetals, every crystal of over 24 atoms, and those with Pr, Nd or a noble gas.", "properties": {"valence offset": {"bar": "missed, with a mean error in a change of 0.92 eV, against a bar of 0.35 and 1.76 for predicting no change", "least_change_taken_as_resolved": "0.95 eV"}, "conduction offset": {"bar": "missed, with a mean error in a change of 0.70 eV, against a bar of 0.35 and 1.42 for predicting no change", "least_change_taken_as_resolved": "0.95 eV"}}}, "warnings": ["Nothing tests how far the two crystals would react in time, or whether this interface could be grown. Other faces, endings or oxygen contents can give very different values."], "caution": "Some of these results are doubtful; see the notes after them.", "substrate": {"formula": "Cu2ZnGeS4", "space_group": "I-42m", "lattice_lengths_A": [5.262, 5.262, 10.58], "face": "(001)", "cells_in_the_ending": 1, "outer_planes_before_relaxing": "Cu, S₂ at 1.3 Å, ZnGe at 2.6 Å (the cut goes through a plane of Cu₂, and leaves it partly filled, with Cu)", "on_the_relaxed_bare_face": "each element's outermost atom lies at a depth of 0.0 Å for Cu, 0.3 Å for S, 1.6 Å for Zn and 1.7 Å for Ge", "hse06_gap_eV": 1.66, "r2scan_rvv10_gap_without_spin_orbit_coupling_eV": 0.8, "spin_orbit_coupling_included": true, "bare_ionisation_energy_eV": 5.42, "bare_electron_affinity_eV": 3.75}, "film": {"formula": "GeF2", "space_group": "P2_12_12_1", "lattice_lengths_A": [4.41, 5.09, 7.952], "face": "(100)", "cells_in_the_ending": 1, "outer_planes_before_relaxing": "Ge, F₂ at 0.9 Å, F₂ at 1.4 Å, Ge₂ at 2.2 Å", "on_the_relaxed_bare_face": "each element's outermost atom lies at a depth of 0.0 Å for Ge and 0.7 Å for F", "note": "The lattice lengths are the unstrained crystal's, and the bare levels the strained film's.", "hse06_gap_eV": 5.14, "r2scan_rvv10_gap_without_spin_orbit_coupling_eV": 4.42, "spin_orbit_coupling_included": true, "bare_ionisation_energy_eV": 6.91, "bare_electron_affinity_eV": 1.77}, "fit": "2 cells of GeF₂(100) on 3 of Cu₂ZnGeS₄(001), with [010] along [100], in 83.1 Å² and 228 atoms; the film is strained by +3.4% and −0.7% in the plane and −0.7% along its normal", "values": {"valence_offset_eV": -2.1, "conduction_offset_eV": 1.38, "work_of_separation_J_per_m2": 0.26, "shortest_distance_across_A": 2.38, "interface_dipole_eV": -0.6, "alignment": "straddling (type I), with the lower conduction edge in Cu₂ZnGeS₄ and the higher valence edge in Cu₂ZnGeS₄"}, "standard_errors": {}, "definitions": {"valence_offset_eV": "The film's valence edge less the substrate's.", "conduction_offset_eV": "The film's conduction edge less the substrate's.", "work_of_separation_J_per_m2": "The energy to part the interface into two relaxed slabs, with the film still strained.", "shortest_distance_across_A": "The shortest distance between an atom of the substrate and one of the film.", "interface_dipole_eV": "How far joining raises the film's levels against the substrate's, from where a common vacuum level puts them."}, "search": ["the learned potential PET-MAD, with D3's dispersion, relaxed 32 placings, and has a work of separation of 0.32 J/m² for this one", "Cu₂ZnGeS₄ ends, before relaxing and in one cell of its face, in Cu, S₂ at 1.3 Å, ZnGe at 2.6 Å (the cut goes through a plane of Cu₂, and leaves it partly filled, with Cu)", "GeF₂ ends, before relaxing and in one cell of its face, in Ge, F₂ at 0.9 Å, F₂ at 1.4 Å, Ge₂ at 2.2 Å", "GeF₂ is chiral, and the search may have laid it in either hand"], "other_endings": [], "bonding": "shortest distance across 2.38 Å (Ge–Cu, the film's atom first); contacts within 1.17 times their covalent radii and 0.7 Å of both atoms' shortest: Ge–Cu 2.4 per nm² at 2.38–2.46 Å", "structure": {"cell_A": [[5.262, 0.0, 0.0], [0.0, 15.787, 0.0], [0.0, 0.0, 60.48]], "symbols": "Cu S S Zn Ge S S Cu Cu S S Zn Ge S S Cu Cu S S Zn Ge S S Cu Cu S S Zn Ge S S Cu Cu S S Zn Ge S S Cu Cu S S Zn Ge S S Cu Cu S S Zn Ge S S Cu Cu S S Zn Ge S S Cu Cu S S Zn Ge S S Cu Cu S S Zn Ge S S Cu Cu S S Zn Ge S S Cu Cu S S Zn Ge S S Cu Cu S S Zn Ge S S Cu Cu S S Zn Ge S S Cu Cu S S Zn Ge S S Cu Ge F F F F Ge Ge F F F F Ge Ge F F F F Ge Ge F F F F Ge Ge F F F F Ge Ge F F F F Ge Ge F F F F Ge Ge F F F F Ge Ge F F F F Ge Ge F F F F Ge Ge F F F F Ge Ge F F F F Ge Ge F F F F Ge Ge F F F F Ge Ge F F F F Ge Ge F F F F Ge Ge F F F F Ge Ge F F F F Ge", "substrate_atoms": 120, "positions_from_the_learned_potential_A": [[2.62, 0.0, 7.06], [1.22, 1.54, 7.32], [4.03, 3.74, 7.32], [5.26, 0.0, 8.65], [2.63, 2.63, 8.7], [1.36, 3.93, 10.05], [3.9, 1.35, 10.05], [0.0, 2.63, 11.33], [2.63, 0.0, 11.36], [3.99, 3.99, 12.65], [1.28, 1.28, 12.65], [2.63, 2.63, 13.99], [0.0, 0.0, 13.99], [3.99, 1.28, 15.34], [1.28, 3.99, 15.34], [2.63, 0.0, 16.64], [0.0, 2.63, 16.64], [1.36, 1.36, 17.94], [3.91, 3.91, 17.94], [0.0, 0.0, 19.28], [2.63, 2.63, 19.28], [1.36, 3.91, 20.63], [3.91, 1.36, 20.63], [0.0, 2.63, 21.93], [2.63, 0.0, 21.93], [3.99, 3.99, 23.23], [1.28, 1.28, 23.23], [2.63, 2.63, 24.57], [0.0, 0.0, 24.57], [3.99, 1.28, 25.92], [1.28, 3.99, 25.92], [2.66, 15.76, 27.19], [0.01, 2.62, 27.23], [1.39, 1.32, 28.48], [3.9, 3.93, 28.49], [5.25, 0.05, 29.88], [2.66, 2.62, 29.83], [1.23, 3.68, 31.13], [4.06, 1.54, 31.24], [2.28, 5.45, 31.81], [2.62, 5.27, 7.06], [1.22, 6.8, 7.32], [4.03, 9.0, 7.32], [5.26, 5.27, 8.65], [2.63, 7.9, 8.7], [1.36, 9.19, 10.05], [3.9, 6.61, 10.05], [0.0, 7.89, 11.33], [2.63, 5.27, 11.36], [3.99, 9.25, 12.65], [1.28, 6.54, 12.65], [2.63, 7.89, 13.99], [0.0, 5.26, 13.99], [3.99, 6.54, 15.34], [1.28, 9.25, 15.34], [2.63, 5.26, 16.64], [0.0, 7.89, 16.64], [1.36, 6.62, 17.94], [3.91, 9.17, 17.94], [0.0, 5.26, 19.28], [2.63, 7.89, 19.28], [1.36, 9.17, 20.63], [3.91, 6.62, 20.63], [0.0, 7.89, 21.93], [2.63, 5.26, 21.93], [3.99, 9.25, 23.23], [1.28, 6.54, 23.23], [2.63, 7.89, 24.57], [0.0, 5.26, 24.57], [3.99, 6.54, 25.92], [1.28, 9.25, 25.92], [2.61, 5.29, 27.22], [5.25, 7.9, 27.24], [1.36, 6.64, 28.55], [3.9, 9.19, 28.55], [5.25, 5.26, 29.88], [2.62, 7.94, 29.91], [1.22, 9.02, 31.3], [3.95, 6.7, 31.25], [2.18, 10.83, 32.09], [2.62, 10.53, 7.06], [1.22, 12.06, 7.32], [4.03, 14.26, 7.32], [5.26, 10.53, 8.65], [2.63, 13.16, 8.7], [1.36, 14.45, 10.05], [3.9, 11.87, 10.05], [0.0, 13.16, 11.33], [2.63, 10.53, 11.36], [3.99, 14.51, 12.65], [1.28, 11.8, 12.65], [2.63, 13.16, 13.99], [0.0, 10.52, 13.99], [3.99, 11.8, 15.34], [1.28, 14.51, 15.34], [2.63, 10.52, 16.64], [0.0, 13.16, 16.64], [1.36, 11.88, 17.94], [3.91, 14.43, 17.94], [0.0, 10.52, 19.28], [2.63, 13.16, 19.28], [1.36, 14.43, 20.63], [3.91, 11.88, 20.63], [0.0, 13.16, 21.93], [2.63, 10.52, 21.93], [3.99, 14.51, 23.23], [1.28, 11.8, 23.23], [2.63, 13.16, 24.57], [0.0, 10.52, 24.57], [3.99, 11.8, 25.92], [1.28, 14.51, 25.92], [2.64, 10.52, 27.22], [0.02, 13.13, 27.23], [1.35, 11.84, 28.54], [3.93, 14.43, 28.51], [5.26, 10.5, 29.95], [2.65, 13.14, 29.84], [1.25, 14.31, 31.17], [3.91, 11.94, 31.25], [2.68, 0.0, 31.63], [3.26, 3.48, 53.42], [1.96, 4.63, 52.69], [0.09, 14.46, 52.43], [2.78, 2.15, 52.3], [4.6, 4.04, 52.13], [0.63, 1.24, 51.25], [0.57, 5.34, 51.25], [1.86, 15.78, 50.52], [3.65, 5.9, 50.21], [1.07, 2.43, 49.92], [4.51, 0.49, 49.92], [3.13, 3.27, 48.91], [3.26, 15.12, 49.04], [1.97, 4.53, 48.17], [0.1, 14.37, 48.03], [2.7, 2.1, 47.56], [4.58, 4.0, 47.5], [0.62, 1.33, 46.73], [0.48, 5.26, 46.71], [1.79, 0.09, 45.93], [3.68, 6.08, 45.86], [1.04, 2.51, 45.38], [4.42, 0.59, 45.33], [3.12, 3.28, 44.53], [3.25, 15.15, 44.51], [1.95, 4.52, 43.72], [0.06, 14.34, 43.68], [2.7, 2.1, 43.17], [4.58, 4.0, 43.12], [0.62, 1.33, 42.35], [0.48, 5.26, 42.33], [1.79, 0.09, 41.55], [3.68, 6.08, 41.48], [1.04, 2.51, 40.99], [4.42, 0.59, 40.95], [3.12, 3.28, 40.15], [3.25, 15.15, 40.13], [1.95, 4.52, 39.34], [0.11, 14.42, 39.16], [2.73, 2.04, 38.85], [4.59, 3.99, 38.66], [0.74, 1.23, 37.49], [0.51, 5.26, 37.95], [2.07, 0.23, 36.58], [3.7, 6.22, 36.91], [1.26, 2.71, 36.48], [4.72, 0.74, 35.89], [3.08, 3.4, 35.53], [3.44, 15.28, 35.17], [1.79, 4.78, 34.93], [0.03, 13.88, 33.82], [2.68, 2.36, 34.17], [4.58, 4.72, 33.87], [0.76, 5.76, 33.6], [3.26, 11.38, 53.42], [1.96, 12.52, 52.69], [0.09, 6.56, 52.43], [2.78, 10.05, 52.3], [4.6, 11.93, 52.13], [0.63, 9.13, 51.25], [0.57, 13.23, 51.25], [1.86, 7.89, 50.52], [3.65, 13.79, 50.21], [1.07, 10.33, 49.92], [4.51, 8.38, 49.92], [3.13, 11.17, 48.91], [3.26, 7.23, 49.04], [1.97, 12.43, 48.17], [0.1, 6.48, 48.03], [2.7, 10.0, 47.56], [4.58, 11.9, 47.5], [0.62, 9.23, 46.73], [0.48, 13.15, 46.71], [1.79, 7.99, 45.93], [3.68, 13.98, 45.86], [1.04, 10.4, 45.38], [4.42, 8.49, 45.33], [3.12, 11.17, 44.53], [3.25, 7.26, 44.51], [1.95, 12.41, 43.72], [0.06, 6.44, 43.68], [2.7, 10.0, 43.17], [4.58, 11.9, 43.12], [0.62, 9.23, 42.35], [0.48, 13.15, 42.33], [1.79, 7.99, 41.55], [3.68, 13.98, 41.48], [1.04, 10.4, 40.99], [4.42, 8.49, 40.95], [3.12, 11.17, 40.15], [3.25, 7.26, 40.13], [1.95, 12.41, 39.34], [0.07, 6.45, 39.27], [2.77, 9.95, 38.85], [4.6, 11.99, 38.68], [0.55, 9.22, 37.89], [0.6, 13.14, 37.93], [1.75, 8.07, 36.96], [3.9, 14.09, 36.43], [0.96, 10.58, 36.76], [4.33, 8.75, 36.47], [3.15, 11.2, 35.73], [3.23, 7.44, 35.63], [2.06, 12.61, 34.81], [0.26, 6.97, 34.81], [2.59, 10.1, 34.4], [4.79, 11.48, 34.48], [0.75, 12.32, 33.36]], "relaxed_positions_A": [[2.62, 0.0, 7.06], [1.22, 1.54, 7.32], [4.03, 3.74, 7.32], [5.26, 0.0, 8.65], [2.63, 2.63, 8.7], [1.36, 3.93, 10.05], [3.9, 1.35, 10.05], [0.0, 2.63, 11.33], [2.63, 0.0, 11.36], [3.99, 3.99, 12.65], [1.28, 1.28, 12.65], [2.63, 2.63, 13.99], [0.0, 0.0, 13.99], [3.99, 1.28, 15.34], [1.28, 3.99, 15.34], [2.63, 0.0, 16.64], [0.0, 2.63, 16.64], [1.36, 1.36, 17.94], [3.91, 3.91, 17.94], [0.0, 0.0, 19.28], [2.63, 2.63, 19.28], [1.36, 3.91, 20.63], [3.91, 1.36, 20.63], [0.0, 2.63, 21.93], [2.63, 0.0, 21.93], [3.99, 3.99, 23.23], [1.28, 1.28, 23.23], [2.63, 2.63, 24.57], [0.0, 0.0, 24.57], [3.99, 1.28, 25.92], [1.28, 3.99, 25.92], [2.65, 15.76, 27.2], [0.0, 2.63, 27.22], [1.38, 1.33, 28.48], [3.9, 3.93, 28.48], [5.23, 0.06, 29.85], [2.66, 2.62, 29.82], [1.23, 3.68, 31.15], [4.06, 1.53, 31.24], [2.31, 5.43, 31.82], [2.62, 5.27, 7.06], [1.22, 6.8, 7.32], [4.03, 9.0, 7.32], [5.26, 5.27, 8.65], [2.63, 7.9, 8.7], [1.36, 9.19, 10.05], [3.9, 6.61, 10.05], [0.0, 7.89, 11.33], [2.63, 5.27, 11.36], [3.99, 9.25, 12.65], [1.28, 6.54, 12.65], [2.63, 7.89, 13.99], [0.0, 5.26, 13.99], [3.99, 6.54, 15.34], [1.28, 9.25, 15.34], [2.63, 5.26, 16.64], [0.0, 7.89, 16.64], [1.36, 6.62, 17.94], [3.91, 9.17, 17.94], [0.0, 5.26, 19.28], [2.63, 7.89, 19.28], [1.36, 9.17, 20.63], [3.91, 6.62, 20.63], [0.0, 7.89, 21.93], [2.63, 5.26, 21.93], [3.99, 9.25, 23.23], [1.28, 6.54, 23.23], [2.63, 7.89, 24.57], [0.0, 5.26, 24.57], [3.99, 6.54, 25.92], [1.28, 9.25, 25.92], [2.6, 5.3, 27.22], [5.25, 7.91, 27.24], [1.35, 6.64, 28.55], [3.89, 9.19, 28.55], [5.25, 5.26, 29.88], [2.61, 7.94, 29.92], [1.22, 9.03, 31.32], [3.96, 6.71, 31.26], [2.23, 10.8, 32.08], [2.62, 10.53, 7.06], [1.22, 12.06, 7.32], [4.03, 14.26, 7.32], [5.26, 10.53, 8.65], [2.63, 13.16, 8.7], [1.36, 14.45, 10.05], [3.9, 11.87, 10.05], [0.0, 13.16, 11.33], [2.63, 10.53, 11.36], [3.99, 14.51, 12.65], [1.28, 11.8, 12.65], [2.63, 13.16, 13.99], [0.0, 10.52, 13.99], [3.99, 11.8, 15.34], [1.28, 14.51, 15.34], [2.63, 10.52, 16.64], [0.0, 13.16, 16.64], [1.36, 11.88, 17.94], [3.91, 14.43, 17.94], [0.0, 10.52, 19.28], [2.63, 13.16, 19.28], [1.36, 14.43, 20.63], [3.91, 11.88, 20.63], [0.0, 13.16, 21.93], [2.63, 10.52, 21.93], [3.99, 14.51, 23.23], [1.28, 11.8, 23.23], [2.63, 13.16, 24.57], [0.0, 10.52, 24.57], [3.99, 11.8, 25.92], [1.28, 14.51, 25.92], [2.63, 10.52, 27.22], [0.02, 13.14, 27.22], [1.34, 11.85, 28.54], [3.91, 14.42, 28.51], [5.25, 10.49, 29.95], [2.63, 13.15, 29.85], [1.22, 14.31, 31.18], [3.92, 11.96, 31.27], [2.63, 0.03, 31.6], [3.29, 3.54, 53.27], [1.99, 4.68, 52.54], [0.12, 14.51, 52.28], [2.81, 2.21, 52.15], [4.63, 4.09, 51.98], [0.66, 1.29, 51.1], [0.6, 5.4, 51.1], [1.89, 15.83, 50.37], [3.68, 5.95, 50.06], [1.1, 2.49, 49.77], [4.54, 0.54, 49.77], [3.16, 3.33, 48.76], [3.29, 15.18, 48.89], [2.0, 4.59, 48.02], [0.13, 14.43, 47.88], [2.73, 2.16, 47.41], [4.61, 4.06, 47.36], [0.65, 1.39, 46.58], [0.51, 5.31, 46.57], [1.82, 0.15, 45.78], [3.71, 6.14, 45.71], [1.07, 2.56, 45.23], [4.45, 0.65, 45.18], [3.15, 3.33, 44.38], [3.28, 15.21, 44.36], [1.98, 4.58, 43.57], [0.09, 14.39, 43.53], [2.73, 2.16, 43.02], [4.61, 4.06, 42.97], [0.65, 1.39, 42.2], [0.51, 5.31, 42.18], [1.82, 0.15, 41.4], [3.71, 6.14, 41.33], [1.07, 2.56, 40.85], [4.45, 0.65, 40.8], [3.15, 3.33, 40.0], [3.28, 15.21, 39.98], [1.98, 4.58, 39.19], [0.11, 14.44, 39.06], [2.75, 2.08, 38.7], [4.61, 4.03, 38.58], [0.77, 1.28, 37.5], [0.48, 5.32, 37.82], [2.1, 0.25, 36.62], [3.7, 6.21, 36.89], [1.23, 2.71, 36.42], [4.75, 0.68, 35.91], [3.1, 3.4, 35.48], [3.45, 15.25, 35.21], [1.83, 4.77, 34.9], [0.07, 13.87, 33.95], [2.69, 2.29, 34.17], [4.6, 4.68, 33.9], [0.75, 5.77, 33.58], [3.29, 11.43, 53.27], [1.99, 12.58, 52.54], [0.12, 6.62, 52.28], [2.81, 10.1, 52.15], [4.63, 11.98, 51.98], [0.66, 9.19, 51.1], [0.6, 13.29, 51.1], [1.89, 7.94, 50.37], [3.68, 13.85, 50.06], [1.1, 10.38, 49.77], [4.54, 8.44, 49.77], [3.16, 11.22, 48.76], [3.29, 7.29, 48.89], [2.0, 12.48, 48.02], [0.13, 6.53, 47.88], [2.73, 10.05, 47.41], [4.61, 11.95, 47.36], [0.65, 9.28, 46.58], [0.51, 13.21, 46.57], [1.82, 8.04, 45.78], [3.71, 14.03, 45.71], [1.07, 10.46, 45.23], [4.45, 8.54, 45.18], [3.15, 11.22, 44.38], [3.28, 7.31, 44.36], [1.98, 12.47, 43.57], [0.09, 6.5, 43.53], [2.73, 10.05, 43.02], [4.61, 11.95, 42.97], [0.65, 9.28, 42.2], [0.51, 13.21, 42.18], [1.82, 8.04, 41.4], [3.71, 14.03, 41.33], [1.07, 10.46, 40.85], [4.45, 8.54, 40.8], [3.15, 11.22, 40.0], [3.28, 7.31, 39.98], [1.98, 12.47, 39.19], [0.07, 6.5, 39.18], [2.78, 9.97, 38.73], [4.62, 12.0, 38.58], [0.61, 9.26, 37.83], [0.57, 13.18, 37.79], [1.75, 8.08, 36.91], [3.87, 14.09, 36.55], [0.98, 10.62, 36.67], [4.36, 8.74, 36.4], [3.21, 11.18, 35.71], [3.29, 7.43, 35.57], [2.14, 12.57, 34.8], [0.24, 6.91, 34.9], [2.64, 10.05, 34.42], [4.8, 11.44, 34.43], [0.77, 12.33, 33.33]], "largest_force_eV_per_A": 0.132}, "notes_on_the_results": {"known_limit": "Our DFT code often warns that a k-mesh, which is shifted off Γ, lacks the crystal's symmetry. For 107 bulk crystals with that warning, the HSE06 gaps were within 0.1 eV of VASP's. Its effect on the slabs is untested. ", "warnings": ["Cu₂ZnGeS₄'s bare levels, and so the dipole, are those of its partly filled plane, and may be far from a real surface's. So may the line-up, where the crystals hardly bond."]}, "run_times": ["structure search with the learned potential PET-MAD and D3 (228 atoms): 888 s on 16 vCPUs (AMD EPYC).", "r²SCAN+rVV10 potentials and edges of a bulk crystal in our DFT code, 2 runs (8 to 12 atoms): 6 to 7 s each on 16 vCPUs (AMD EPYC).", "HSE06 band edges of a bulk crystal in our DFT code, 2 runs (8 to 12 atoms): 11 to 18 s each on 16 vCPUs (AMD EPYC).", "r²SCAN+rVV10 relaxation of a slab in our DFT code, 3 runs (108 to 228 atoms): 113 to 2,008 s each on 16 vCPUs (AMD EPYC).", "r²SCAN+rVV10 single point of a slab in our DFT code, 3 runs (108 to 228 atoms): 118 to 568 s each on 16 vCPUs (Intel Xeon)."]}